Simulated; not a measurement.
{"series": "Adsorption of the radicals CH3, NH2, OH and F on AlN(0001), with NH₂ on three in four of the top Al atoms and NH₃ on the rest", "what_changes": "the element", "about": "These values are gathered from the members' own records, and the series may have further members that aren't given here. A pair of members is compared in the methods that have both. The methods disagree on it if two put it in opposite orders, each by more than any stated margin, and it's otherwise too close to tell if one is within that margin. Signs are counted likewise. A percentage is null where the mean size is within the margin. Agreement between methods doesn't show that they're right.", "quantities": [{"quantity": "adsorption energy, in eV", "methods_and_checks": ["Plane-wave PAW DFT, with one adsorbate in a periodic slab's cell. A learned potential proposed the poses, r²SCAN+rVV10 relaxed the best, and the other functionals took its lowest structure, which they relaxed again on metals and left as it was elsewhere, so another form may be lower in them. Each value is for the lowest structure found in which the adsorbate stays whole, counted from the clean slab and the free adsorbate, and is negative for binding. A member that reacted in every start, or in effect in its lowest structure, is missing. Reactions weren't searched for and no barrier was calculated, so a member with no remark on a lower product may be only metastable too. Members can also differ in their cell, as each one's coverage shows, and unlike surfaces in their slab's thickness and in how fully they're ended."], "members": [{"member": "NH2", "note": "1.0 per nm²; hydrogen-bonded; its class is unchecked against measurements", "r²SCAN+rVV10": -0.23, "rev-vdW-DF2": -0.28, "RPBE-D3": -0.24, "HSE06-D3": -0.18, "ωB97M-V": -0.16}, {"member": "OH", "note": "1.0 per nm²; O partly bonded to the surface's N at 2.25 Å, hydrogen-bonded; its class is unchecked against measurements", "r²SCAN+rVV10": -0.77, "rev-vdW-DF2": -0.97, "RPBE-D3": -0.85, "HSE06-D3": -0.56, "ωB97M-V": -0.46}, {"member": "F", "note": "1.0 per nm²; hydrogen-bonded; its class is unchecked against measurements", "r²SCAN+rVV10": -2.35, "rev-vdW-DF2": -2.63, "RPBE-D3": -2.36, "HSE06-D3": -2.04, "ωB97M-V": -1.85}], "agreement": {"margin": 0.05, "all methods": {"on_each_member's_sign": {"agree": 3, "disagree": 0}, "on_each_pair's_order": {"agree": 3, "disagree": 0}}, "rev-vdW-DF2 against r²SCAN+rVV10": {"on_each_member's_sign": {"agree": 3, "disagree": 0}, "on_each_pair's_order": {"agree": 3, "disagree": 0}, "mean_difference": -0.177, "mean_absolute_difference_as_percent_of_the_mean_size": 15.8, "mean_absolute_difference_in_changes_between_members_as_percent_of_their_mean_size": 10.8}, "RPBE-D3 against r²SCAN+rVV10": {"on_each_member's_sign": {"agree": 3, "disagree": 0}, "on_each_pair's_order": {"agree": 3, "disagree": 0}, "mean_difference": -0.0333, "mean_absolute_difference_as_percent_of_the_mean_size": 3.0, "mean_absolute_difference_in_changes_between_members_as_percent_of_their_mean_size": 3.3}, "HSE06-D3 against r²SCAN+rVV10": {"on_each_member's_sign": {"agree": 3, "disagree": 0}, "on_each_pair's_order": {"agree": 3, "disagree": 0}, "mean_difference": 0.19, "mean_absolute_difference_as_percent_of_the_mean_size": 17.0, "mean_absolute_difference_in_changes_between_members_as_percent_of_their_mean_size": 12.3}, "ωB97M-V against r²SCAN+rVV10": {"on_each_member's_sign": {"agree": 3, "disagree": 0}, "on_each_pair's_order": {"agree": 3, "disagree": 0}, "mean_difference": 0.293, "mean_absolute_difference_as_percent_of_the_mean_size": 26.3, "mean_absolute_difference_in_changes_between_members_as_percent_of_their_mean_size": 20.3}}}]}